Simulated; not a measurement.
{"series": "Ordered monolayers: R = 11-aminoundecyl; bare anatase TiO₂(101); 2.58 molecules per nm²", "what_changes": "the head", "about": "These values are gathered from the members' own records, and the series may have further members that aren't given here. A pair of members is compared in the methods that have both. The methods disagree on it if two put it in opposite orders, each by more than any stated margin, and it's otherwise too close to tell if one is within that margin. Signs are counted likewise. A percentage is null where the mean size is within the margin. Agreement between methods doesn't show that they're right.", "quantities": [{"quantity": "the energy of the equation, per molecule, in eV", "methods_and_checks": ["Plane-wave PAW DFT in VASP 6.6.1, at 0 K with no vibrations. rev-vdW-DF2 relaxed the structures, and r²SCAN+rVV10, optB88-vdW and BEEF-vdW are single points on those. These calculations missed our marks against measured monolayers, as their changes of work function are off by 69 to 87%, mostly too negative, and their energies are unchecked. A second, harder search of 55 random layers found a packing over 0.1 eV lower for 3 of them, by up to 0.3 eV (16%). It moved their changes of work function, which depend strongly on the packing, by about 0.14 eV (12%) on average, and by up to 1.6 eV."], "members": [{"member": "R–COOH → RCOO* + H*", "rev-vdW-DF2": -2.14, "r²SCAN+rVV10": -2.36, "optB88-vdW": -2.67, "BEEF-vdW": -1.62}, {"member": "R–PO(OH)₂ → RPO₃H* + H*", "rev-vdW-DF2": -3.13, "r²SCAN+rVV10": -3.44, "optB88-vdW": -3.69, "BEEF-vdW": -2.41}, {"member": "R–SH → RS* + H*", "note": "Protons moved as it relaxed. In each cell the molecules have given none to the face, where by the equation they give 1. The values are of the relaxed structure.", "rev-vdW-DF2": -1.73, "r²SCAN+rVV10": -1.83, "optB88-vdW": -2.2, "BEEF-vdW": -1.33}], "agreement": {"margin": 0.1, "all methods": {"on_each_member's_sign": {"agree": 3, "disagree": 0}, "on_each_pair's_order": {"agree": 3, "disagree": 0}}, "r²SCAN+rVV10 against rev-vdW-DF2": {"on_each_member's_sign": {"agree": 3, "disagree": 0}, "on_each_pair's_order": {"agree": 3, "disagree": 0}, "mean_difference": -0.21, "mean_absolute_difference_as_percent_of_the_mean_size": 9.0, "mean_absolute_difference_in_changes_between_members_as_percent_of_their_mean_size": 15.0}, "optB88-vdW against rev-vdW-DF2": {"on_each_member's_sign": {"agree": 3, "disagree": 0}, "on_each_pair's_order": {"agree": 3, "disagree": 0}, "mean_difference": -0.52, "mean_absolute_difference_as_percent_of_the_mean_size": 22.3, "mean_absolute_difference_in_changes_between_members_as_percent_of_their_mean_size": 6.4}, "BEEF-vdW against rev-vdW-DF2": {"on_each_member's_sign": {"agree": 3, "disagree": 0}, "on_each_pair's_order": {"agree": 3, "disagree": 0}, "mean_difference": 0.547, "mean_absolute_difference_as_percent_of_the_mean_size": 23.4, "mean_absolute_difference_in_changes_between_members_as_percent_of_their_mean_size": 22.9}}}, {"quantity": "the change of work function, in eV", "methods_and_checks": ["Plane-wave PAW DFT in VASP 6.6.1, at 0 K with no vibrations. rev-vdW-DF2 relaxed the structures, and r²SCAN+rVV10, optB88-vdW and BEEF-vdW are single points on those. These calculations missed our marks against measured monolayers, as their changes of work function are off by 69 to 87%, mostly too negative, and their energies are unchecked. A second, harder search of 55 random layers found a packing over 0.1 eV lower for 3 of them, by up to 0.3 eV (16%). It moved their changes of work function, which depend strongly on the packing, by about 0.14 eV (12%) on average, and by up to 1.6 eV."], "members": [{"member": "R–COOH → RCOO* + H*", "rev-vdW-DF2": -1.32, "r²SCAN+rVV10": -1.32, "optB88-vdW": -1.32, "BEEF-vdW": -1.25}, {"member": "R–PO(OH)₂ → RPO₃H* + H*", "rev-vdW-DF2": -1.66, "r²SCAN+rVV10": -1.64, "optB88-vdW": -1.66, "BEEF-vdW": -1.59}, {"member": "R–SH → RS* + H*", "note": "Protons moved as it relaxed. In each cell the molecules have given none to the face, where by the equation they give 1. The values are of the relaxed structure.", "rev-vdW-DF2": -1.07, "r²SCAN+rVV10": -1.1, "optB88-vdW": -1.07, "BEEF-vdW": -1.07}], "agreement": {"margin": 0.3, "all methods": {"on_each_member's_sign": {"agree": 3, "disagree": 0}, "on_each_pair's_order": {"agree": 2, "disagree": 0, "too_close_to_tell": 1}}, "r²SCAN+rVV10 against rev-vdW-DF2": {"on_each_member's_sign": {"agree": 3, "disagree": 0}, "on_each_pair's_order": {"agree": 2, "disagree": 0, "too_close_to_tell": 1}, "mean_difference": -0.00333, "mean_absolute_difference_as_percent_of_the_mean_size": 1.2, "mean_absolute_difference_in_changes_between_members_as_percent_of_their_mean_size": 8.5}, "optB88-vdW against rev-vdW-DF2": {"on_each_member's_sign": {"agree": 3, "disagree": 0}, "on_each_pair's_order": {"agree": 2, "disagree": 0, "too_close_to_tell": 1}, "mean_difference": 0.0, "mean_absolute_difference_as_percent_of_the_mean_size": 0.0, "mean_absolute_difference_in_changes_between_members_as_percent_of_their_mean_size": 0.0}, "BEEF-vdW against rev-vdW-DF2": {"on_each_member's_sign": {"agree": 3, "disagree": 0}, "on_each_pair's_order": {"agree": 2, "disagree": 0, "too_close_to_tell": 1}, "mean_difference": 0.0467, "mean_absolute_difference_as_percent_of_the_mean_size": 3.5, "mean_absolute_difference_in_changes_between_members_as_percent_of_their_mean_size": 11.9}}}]}